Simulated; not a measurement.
{"formula": "Fr2AuSbCl6", "space_group": "Fm-3m", "property": "Bader charges", "method": {"name": "r²SCAN+rVV10, with Bader's analysis of the density", "program": "our DFT code", "known_error": "In our tests on over 100 crystals, our DFT code's and VASP's mean charges of an element differed by 0.01 e in the median, and by about 0.3 e at most, in perchlorates, where our DFT code's match a calculation with all the electrons."}, "notes": ["A Bader charge is not an oxidation state: in a salt it's usually smaller, and in an alloy it also counts how the atoms share the space.", "Our own script averages the atoms' charges, and gives any maximum of the density on a bond between two like atoms of a non-metal or metalloid to those atoms.", "The values leave out spin–orbit coupling.", "The remaining notes are on the crystal's structure and ground state.", "Nearly all the compounds of Fr from which the hull is built are copies of like elements' compounds, so a missing competing phase is likelier than usual."], "caution": "The crystal's structure or ground state is in some doubt; see the notes after the results.", "values": {"mean_charges_e": {"Fr": 0.89, "Au": 0.51, "Sb": 1.6, "Cl": -0.65}, "mean_basin_volumes_Å3": {"Fr": 41.5, "Au": 20.9, "Sb": 18.5, "Cl": 29.9}}, "structure": {"cell": {"a": 10.647}, "sites": [["Fr", "8c", 0.25, 0.25, 0.25], ["Au", "4a", 0, 0, 0], ["Sb", "4b", 0.5, 0.5, 0.5], ["Cl", "24e", 0.251, 0, 0]], "relaxed_in": "r²SCAN+rVV10", "starting_structure": "a guess, made by putting other elements into a known structure and scaling its cell"}, "ground_state": {"method": "r²SCAN+rVV10", "program": "our DFT code", "energy_above_hull_meV_per_atom": 86, "magnetic_order": "none"}, "notes_on_the_results": {"notes": ["The remaining notes are on the crystal's structure and ground state.", "In r²SCAN+rVV10, a gap as narrow as this crystal's is often half the real one, or less."]}, "run_times": {"this_property": ["Our DFT code, r²SCAN+rVV10 single point with Bader charges (10 atoms, 5×5×5 k-mesh): 40 s on 4 vCPUs (Intel Xeon)."]}}